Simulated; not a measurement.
{"material": "amorphous As₂₂Ge₁₆Si₉Se₃₂.₉S₂₀.₁", "family": "chalcogenide glasses", "design": {"Ge": 16, "As": 22, "Sb": 0, "Si": 9, "Ga": 0, "chalcogens": {"Se": 62, "S": 38}}, "nominal_atomic_percent": {"As": 22, "Ge": 16, "Si": 9, "Se": 32.86, "S": 20.14}, "method": "One small cell of this glass, which a learned potential quenched from the melt. r²SCAN-D3 in the DFT code relaxed the atoms without spin, in a cell whose volume the potential had set, and HSE06 was run on the result. A gap lies between a cell's highest filled and lowest empty levels at Γ. The gap without tail states leaves about four orbitals per hundred atoms out of each band. The formation energy is from the elements' crystals, with no correction. The quench is many orders of magnitude faster than any real melt's, and the glass has no hydrogen or pores, so a deposited film may be denser or lighter. This composition may crystallise or unmix when it is really melted. In tests r²SCAN-D3 lowered the potential's resting cells by 20 to 75 meV/atom, so the potential's structures are approximate.", "check_against_measurements": "None of these values has been checked against measurements.", "atoms_in_the_cell": {"As": 18, "Ge": 13, "S": 16, "Se": 27, "Si": 7}, "shows_crystalline_order": false, "formation_energy_ev_per_atom": -0.187, "r2scan_gap_ev": 0.376, "r2scan_gap_without_tail_states_ev": 1.424, "hse06_gap_ev": 0.579, "hse06_gap_without_tail_states_ev": 1.917, "relaxation": {"converged": true, "steps": 13, "energy_change_ev": -1.834, "largest_force_left_ev_per_angstrom": 0.048}, "structure_from_the_learned_potential": {"cubic_cell_side_angstrom": 13.333, "positions_angstrom": {"As": [[7.545, 9.887, 9.412], [9.424, 11.446, 9.153], [8.956, 2.496, 12.129], [8.084, 4.852, 12.233], [4.278, 9.748, 10.396], [9.152, 7.904, 8.12], [9.893, 2.761, 9.836], [0.548, 7.505, 4.51], [6.423, 1.7, 11.81], [13.173, 0.312, 10.097], [3.791, 12.373, 7.708], [4.664, 5.046, 13.028], [10.703, 7.128, 9.866], [7.077, 5.619, 2.585], [1.97, 10.994, 6.804], [2.634, 10.726, 4.358], [5.874, 11.107, 6.376], [6.017, 4.062, 11.153]], "Ge": [[2.797, 6.486, 10.571], [3.551, 0.548, 5.814], [1.401, 6.322, 2.513], [12.29, 2.6, 10.469], [8.666, 0.524, 8.897], [10.836, 2.945, 0.405], [8.048, 4.364, 5.64], [9.435, 11.336, 6.69], [12.887, 11.327, 7.477], [1.978, 4.185, 4.816], [6.828, 13.043, 5.105], [1.821, 2.725, 8.352], [9.211, 5.191, 10.084]], "S": [[4.177, 4.712, 4.964], [1.136, 4.118, 2.753], [10.384, 4.891, 1.493], [7.662, 3.429, 3.246], [7.928, 8.983, 11.445], [0.72, 7.331, 10.499], [4.231, 7.839, 11.627], [13.207, 10.212, 2.035], [7.95, 9.935, 5.817], [8.893, 0.128, 6.02], [0.263, 6.923, 0.677], [8.377, 12.132, 12.987], [6.99, 9.756, 1.382], [1.987, 0.957, 9.713], [12.447, 10.033, 9.274], [3.091, 12.884, 3.875]], "Se": [[4.529, 3.408, 1.458], [11.703, 12.578, 13.128], [9.935, 11.388, 2.933], [2.565, 4.59, 11.977], [0.555, 5.63, 6.031], [2.229, 8.758, 7.61], [5.62, 1.663, 5.71], [12.939, 3.11, 12.706], [11.498, 10.564, 5.759], [7.656, 5.993, 8.454], [10.482, 4.12, 5.158], [7.648, 6.611, 4.653], [10.626, 8.893, 0.281], [3.652, 7.044, 2.22], [6.405, 0.813, 9.581], [12.249, 0.25, 7.883], [6.771, 13.22, 2.711], [2.103, 10.667, 10.852], [11.639, 7.381, 3.664], [4.003, 3.649, 8.493], [11.284, 6.697, 7.605], [5.031, 11.272, 12.092], [10.715, 1.612, 2.356], [4.863, 9.864, 4.611], [3.56, 5.973, 8.38], [0.002, 4.102, 8.95], [1.561, 2.044, 5.96]], "Si": [[4.735, 5.15, 2.94], [9.827, 3.582, 3.086], [12.325, 8.306, 1.676], [1.035, 9.178, 9.522], [7.059, 10.468, 12.693], [11.373, 10.916, 1.146], [8.03, 11.601, 1.721]]}}, "structure_relaxed_by_dft": {"cubic_cell_side_angstrom": 13.333, "positions_angstrom": {"As": [[7.511, 9.791, 9.144], [9.331, 11.305, 8.983], [9.011, 2.274, 12.491], [8.093, 4.584, 12.356], [4.266, 9.717, 10.522], [8.866, 7.343, 8.03], [9.942, 2.441, 10.221], [0.642, 7.628, 4.498], [6.186, 1.41, 11.251], [0.111, 0.321, 10.257], [3.681, 12.437, 7.579], [4.891, 4.862, 13.031], [10.48, 7.045, 9.908], [7.202, 5.574, 2.976], [1.854, 11.008, 6.811], [2.367, 10.684, 4.365], [5.622, 11.104, 6.477], [6.069, 3.842, 11.157]], "Ge": [[2.809, 6.66, 10.898], [3.411, 0.56, 5.674], [1.577, 6.419, 2.527], [12.355, 2.513, 10.631], [8.482, 0.446, 8.482], [10.899, 3.053, 0.567], [8.057, 3.888, 5.956], [9.302, 11.185, 6.508], [12.782, 11.39, 7.538], [1.982, 4.241, 4.794], [6.585, 12.911, 5.04], [1.838, 3.001, 8.473], [9.316, 4.846, 10.212]], "S": [[4.157, 4.685, 4.978], [1.203, 4.2, 2.726], [10.625, 4.99, 1.711], [7.867, 3.379, 3.069], [7.903, 9.03, 11.265], [0.698, 7.4, 10.541], [4.018, 8.095, 12.081], [13.332, 10.546, 1.832], [8.011, 9.863, 5.422], [8.628, 0.086, 5.964], [0.583, 7.185, 0.707], [8.226, 12.175, 13.048], [7.121, 9.525, 1.244], [2.158, 1.225, 9.739], [12.406, 10.031, 9.278], [2.628, 12.84, 3.841]], "Se": [[4.583, 3.268, 1.477], [11.695, 12.874, 12.838], [10.097, 11.375, 2.693], [2.606, 4.733, 12.186], [0.655, 5.77, 6.021], [2.179, 8.807, 7.608], [5.43, 1.685, 5.279], [12.903, 3.479, 12.698], [11.565, 10.915, 5.615], [7.755, 5.096, 8.404], [10.512, 4.121, 5.396], [7.28, 6.184, 5.299], [10.967, 9.006, 0.017], [3.876, 6.954, 2.191], [6.23, 1.268, 8.895], [12.37, 0.289, 8.073], [6.638, 12.909, 2.676], [2.116, 10.836, 10.727], [11.765, 7.681, 3.567], [3.998, 3.997, 8.667], [11.162, 6.788, 7.646], [5.137, 11.388, 11.975], [10.972, 1.704, 2.515], [4.541, 9.799, 4.765], [3.747, 6.301, 8.683], [13.13, 4.046, 8.928], [1.509, 2.141, 6.027]], "Si": [[4.841, 5.022, 2.954], [10.034, 3.641, 3.27], [12.537, 8.574, 1.579], [1.022, 9.245, 9.573], [7.087, 10.426, 12.635], [11.499, 11.15, 0.816], [8.083, 11.402, 1.712]]}}, "run_times": ["a learned potential's quench at 0.5 K/ps in LAMMPS, 4 melts to a run, 4 runs (399 to 401 atoms): 6,306 to 7,694 s each on 4 vCPUs (AMD EPYC).", "a learned potential's quench of 6 small cells in LAMMPS (80 atoms): 224 s on 4 vCPUs (AMD EPYC).", "r²SCAN-D3 relaxation, 6 runs (80 to 83 atoms): 148 to 320 s each on 16 vCPUs (AMD EPYC).", "r²SCAN-D3 single point, 6 runs (80 to 83 atoms): 9 to 17 s each on 16 vCPUs (AMD EPYC).", "HSE06 single point, 6 runs (80 to 83 atoms): 26 to 49 s each on 16 vCPUs (AMD EPYC)."]}